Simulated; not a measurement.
{"material": "Pm-3m RuAl(110) on R-3m KLaS₂(10-14)", "family": "metals on semiconductors and insulators", "design": {"substrate": "KLaS2", "film": "RuAl", "fit": 1}, "method": "One abrupt interface between two stoichiometric slabs in vacuum, at 0 K, with the film strained to the substrate. Indices are on the axes of each space group's standard setting. Each crystal was relaxed beforehand in r²SCAN+rVV10 in VASP. The learned potential PET-MAD ranked its faces and endings, and with D3 chose the arrangement, and but for magnetic metals and some other magnets set the film's thinning and inner displacements and each slab's far face, which DFT holds as they are. r²SCAN+rVV10 in our DFT code (PAW, 480 eV, dipole correction) relaxed up to 6 Å on each side of the interface, and the same atoms of each slab alone, for up to three pairs of endings. The values are those of the pair with the highest work of separation less the cost of its two cuts, which is the potential's less what the bare slabs gain in DFT. Band edges are those of the unstrained bulk crystals in HSE06, plus any spin–orbit shift from r²SCAN in VASP, lined up by the atoms' potentials in each slab's middle, and followed to the interface along any field there.", "check_against_measurements": {"summary": "The barriers were compared with published measurements on 249 pairs, whatever face was measured and with a pair's two barriers related by its measured gap, and were 0.45 eV off for electrons and 0.53 for holes (root mean square), with the largest misses on wide gaps. Their differences between two substrates under one metal beat predicting none, though for electrons only narrowly without the gaps of over 5 eV, but those between two metals on one substrate didn't: they were 0.44 eV off against 0.38, though 70% of those measured at 0.2 eV or more had the right sign. The works were compared with those of 62 pairs, mostly from liquid drops on ceramics or glass and then raised by 28% (the median by which the solid metals' calculated surface energies exceed their liquids' measured surface tensions), and were 0.76 J/m² too high on average, most of all on nitrides, SiC and diamond, and their differences were worse than predicting none (1.04 against 0.54 J/m²). The dipole is unchecked. Where two metals' barriers were calculated to differ by 0.65 eV or more, the measured difference was typically a third of that, so a ranking of metals is the calculation's, and may not hold in real contacts. The 25 electron barriers that were calculated at 0.6 eV or less, with 1.5 eV or more for holes, were 0.5 eV too low on average. About a fifth of the library was added after this comparison: most of its magnets, ordered alloys and semimetals, every crystal of over 24 atoms, and those with Pr, Nd or a noble gas. Eleven electron barriers with those metals, seven of them Cr's, were then 0.77 eV off, or 0.43 without Cr on BN, which was 2.2 eV too low. Three more were stopped unfinished.", "properties": {"electron barrier": {"bar": "missed, with an error in a change of substrate of 0.63 eV, against a bar of 0.40 and 1.31 for predicting no change", "least_change_taken_as_resolved": "0.65 eV"}, "hole barrier": {"bar": "missed, with an error in a change of substrate of 0.80 eV, against a bar of 0.40 and 1.71 for predicting no change", "least_change_taken_as_resolved": "0.8 eV"}}, "failed": {"a barrier's change between two metals on one substrate": "an error of 0.44 eV, against a bar of 0.40 and 0.38 for predicting no change", "work of separation": "an error in a change of 1.04 J/m², against a bar of 0.45 and 0.54 for predicting no change"}}, "known_limit": "Against measurements of liquid metals on crystals with a gap, this method's works of separation did worse than predicting no change. They are those of ideal, clean faces, and can be many times the measured ones, above all on diamond, SiC and nitrides. Our DFT code often warns that a k-mesh, which is shifted off Γ, lacks the crystal's symmetry. For 107 bulk crystals with that warning, the HSE06 gaps were within 0.1 eV of VASP's. Its effect on the slabs is untested.", "warnings": ["Nothing tests how far the two crystals would react in time, or whether this interface could be grown. Other faces, endings or oxygen contents can give very different values."], "substrate": {"formula": "KLaS2", "space_group": "R-3m", "lattice_lengths_A": [4.272, 4.272, 21.785], "face": "(10-14)", "cells_in_the_ending": 1, "outer_planes_before_relaxing": "KLaS, S at 0.3 Å", "on_the_relaxed_bare_face": "each element's outermost atom lies at a depth of 0.0 Å for S, 0.0 Å for K and 0.2 Å for La", "hse06_gap_eV": 3.45, "r2scan_rvv10_gap_without_spin_orbit_coupling_eV": 2.95, "spin_orbit_coupling_included": true, "bare_ionisation_energy_eV": 5.45, "bare_electron_affinity_eV": 2.01}, "film": {"formula": "RuAl", "space_group": "Pm-3m", "lattice_lengths_A": [2.979, 2.979, 2.979], "face": "(110)", "cells_in_the_ending": 1, "outer_planes_before_relaxing": "RuAl, RuAl at 2.1 Å", "on_the_relaxed_bare_face": "each element's outermost atom lies at a depth of 0.0 Å for Al and 0.0 Å for Ru", "note": "The lattice lengths are the unstrained crystal's, and the bare levels the strained film's.", "bare_work_function_eV": 4.8}, "fit": "3 cells of RuAl(110) on 1 of KLaS₂(10-14), with [1-10] along [1-210], in 37.5 Å² and 60 atoms; the film is strained by +1.4% and −1.8% in the plane and +0.5% along its normal", "values": {"electron_barrier_eV": 0.98, "hole_barrier_eV": 2.47, "work_of_separation_J_per_m2": 1.36, "shortest_distance_across_A": 2.41, "interface_dipole_eV": 1.81}, "standard_errors": {}, "definitions": {"electron_barrier_eV": "The substrate's conduction edge less the Fermi level.", "hole_barrier_eV": "The Fermi level less the substrate's valence edge.", "work_of_separation_J_per_m2": "The energy to part the interface into two relaxed slabs, with the film still strained.", "shortest_distance_across_A": "The shortest distance between an atom of the substrate and one of the film.", "interface_dipole_eV": "How far joining raises the film's levels against the substrate's, from where a common vacuum level puts them."}, "search": ["the learned potential PET-MAD, with D3's dispersion, relaxed 32 placings, and has a work of separation of 1.43 J/m² for this one", "KLaS₂ ends, before relaxing and in one cell of its face, in KLaS, S at 0.3 Å", "RuAl ends, before relaxing and in one cell of its face, in RuAl, RuAl at 2.1 Å"], "other_endings": [], "bonding": "shortest distance across 2.41 Å (Ru–S, the film's atom first); contacts within 1.17 times their covalent radii and 0.7 Å of both atoms' shortest: Ru–S 8.0 per nm² at 2.41–2.52 Å, Al–La 5.3 per nm² at 2.95–3.57 Å, Al–K 2.7 per nm² at 3.11 Å", "structure": {"cell_A": [[4.272, 0.0, 0.0], [0.0, 8.779, 0.0], [0.0, 0.0, 43.2]], "symbols": "S K La S S K La S S K La S S K La S S K La S S K La S Ru Al Ru Al Ru Al Ru Al Ru Al Ru Al Ru Al Ru Al Ru Al Ru Al Ru Al Ru Al Ru Al Ru Al Ru Al Ru Al Ru Al Ru Al", "substrate_atoms": 24, "positions_from_the_learned_potential_A": [[0.0, 0.87, 7.36], [2.14, 7.2, 7.41], [2.14, 2.69, 7.6], [4.27, 4.71, 7.64], [2.13, 2.88, 10.4], [4.27, 0.46, 10.52], [4.27, 4.88, 10.5], [2.13, 6.84, 10.66], [0.0, 4.97, 13.41], [2.14, 2.54, 13.57], [2.14, 6.93, 13.57], [0.0, 0.12, 13.72], [2.14, 7.05, 16.47], [0.0, 4.62, 16.63], [0.0, 0.23, 16.63], [2.14, 2.2, 16.78], [0.01, 0.33, 19.49], [2.14, 6.68, 19.65], [2.14, 2.3, 19.7], [4.27, 4.28, 19.84], [2.19, 2.26, 22.6], [0.04, 8.68, 22.47], [0.02, 4.27, 22.73], [2.08, 6.37, 23.27], [0.22, 4.99, 35.84], [2.36, 6.45, 35.83], [2.36, 4.99, 33.74], [0.22, 6.45, 33.76], [0.23, 4.99, 31.66], [2.36, 6.45, 31.64], [2.36, 4.99, 29.54], [0.23, 6.46, 29.57], [0.22, 4.99, 27.5], [2.36, 6.46, 27.39], [2.4, 5.04, 25.23], [0.24, 6.45, 25.46], [0.22, 7.92, 35.84], [2.36, 0.6, 35.83], [2.36, 7.92, 33.74], [0.22, 0.6, 33.76], [0.23, 7.92, 31.66], [2.36, 0.6, 31.64], [2.36, 7.92, 29.53], [0.23, 0.59, 29.57], [0.22, 7.93, 27.46], [2.36, 0.61, 27.37], [2.36, 7.86, 25.23], [0.22, 0.62, 25.45], [0.22, 2.06, 35.84], [2.36, 3.53, 35.83], [2.36, 2.06, 33.74], [0.22, 3.53, 33.76], [0.23, 2.06, 31.66], [2.36, 3.53, 31.64], [2.36, 2.06, 29.53], [0.23, 3.53, 29.57], [0.22, 2.05, 27.49], [2.36, 3.51, 27.4], [2.34, 2.09, 25.05], [0.23, 3.5, 25.56]], "relaxed_positions_A": [[0.0, 0.87, 7.36], [2.14, 7.2, 7.41], [2.14, 2.69, 7.6], [4.27, 4.71, 7.64], [2.13, 2.88, 10.4], [4.27, 0.46, 10.52], [4.27, 4.88, 10.5], [2.13, 6.84, 10.66], [0.0, 4.97, 13.41], [2.14, 2.54, 13.57], [2.14, 6.93, 13.57], [0.0, 0.12, 13.72], [2.14, 7.05, 16.47], [0.0, 4.62, 16.63], [0.0, 0.23, 16.63], [2.14, 2.2, 16.78], [0.03, 0.32, 19.48], [2.17, 6.67, 19.68], [2.18, 2.3, 19.71], [4.31, 4.27, 19.83], [2.23, 2.24, 22.61], [0.09, 8.66, 22.46], [0.09, 4.25, 22.73], [2.23, 6.36, 23.24], [0.17, 5.01, 35.9], [2.3, 6.47, 35.88], [2.3, 5.01, 33.79], [0.17, 6.47, 33.82], [0.17, 5.01, 31.71], [2.3, 6.47, 31.7], [2.3, 5.0, 29.57], [0.17, 6.48, 29.64], [0.16, 5.01, 27.58], [2.3, 6.48, 27.43], [2.3, 5.07, 25.27], [0.16, 6.46, 25.54], [0.17, 7.93, 35.9], [2.3, 0.62, 35.88], [2.3, 7.93, 33.79], [0.17, 0.62, 33.82], [0.17, 7.93, 31.71], [2.3, 0.62, 31.7], [2.3, 7.94, 29.56], [0.17, 0.62, 29.63], [0.16, 7.95, 27.53], [2.3, 0.63, 27.36], [2.29, 7.87, 25.27], [0.16, 0.63, 25.47], [0.17, 2.08, 35.9], [2.3, 3.54, 35.88], [2.3, 2.08, 33.79], [0.17, 3.54, 33.82], [0.17, 2.08, 31.71], [2.3, 3.54, 31.7], [2.3, 2.07, 29.55], [0.17, 3.53, 29.64], [0.16, 2.07, 27.52], [2.3, 3.53, 27.41], [2.29, 2.11, 25.08], [0.16, 3.56, 25.6]], "largest_force_eV_per_A": 0.023}, "run_times": ["structure search with the learned potential PET-MAD and D3 (60 atoms): 86 s on 16 vCPUs (Intel Xeon).", "r²SCAN+rVV10 potentials and edges of a bulk crystal in our DFT code (4 atoms): 7 s on 16 vCPUs (AMD EPYC).", "HSE06 band edges of a bulk crystal in our DFT code (4 atoms): 8 s on 16 vCPUs (AMD EPYC).", "r²SCAN+rVV10 relaxation of a slab in our DFT code, 3 runs (24 to 60 atoms): 38 to 118 s each on 16 vCPUs (Intel Xeon).", "r²SCAN+rVV10 single point of a slab in our DFT code, 3 runs (24 to 60 atoms): 45 to 92 s each on 16 vCPUs (Intel Xeon)."]}